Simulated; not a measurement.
{"series": "Ru clusters on monolayer WS₂", "what_changes": "the number of atoms", "about": "These values are gathered from the members' own records, and the series may have further members that aren't given here. A pair of members is compared in the methods that have both. The methods disagree on it if two put it in opposite orders, each by more than any stated margin, and it's otherwise too close to tell if one is within that margin. Signs are counted likewise. A percentage is null where the mean size is within the margin. Agreement between methods doesn't show that they're right.", "quantities": [{"quantity": "heaped less flat, for the whole cluster (positive if flat is lower), in eV", "methods_and_checks": ["Slab DFT in our DFT code, on the lowest flat and heaped clusters that a search with learned potentials and DFT found. Each semilocal method relaxed those, and any hybrid's or VASP's values are single points. A positive binding is a gain. One that breaks or much stretches a bond of the slab counts as reacted, and is used only where no other was found, or where most clusters react. A cluster is heaped if an atom sits on top of others, or stands over 1.2 Å above one and clearly further from the slab, so an upright one counts. Any other is called flat, and can be tilted, puckered or even three-dimensional. Either may be a saddle. This method missed our own marks against measurements. In r²SCAN+rVV10, dimers' binding on metals had a median error of 47% (0.09 eV; always guessing the measured median gives 34%), too strong in 6 of 14, with the right sign in 10 of 11 changes over 0.1 eV. Lone atoms' binding, nearly all on metals, had a median error of 26% (0.53 eV; always guessing the measured median gives 15%), too strong in 21 of 26, with the right sign in 48 of 62 changes over 0.1 eV. Whether the flat cluster of six is the lower gave the observed wetting in 50 of 59 pairs, and wrongly said 'wets' in 9 and 'does not wet' in 0, while guessing that metals alone are wetted gets 50. No nitride, silica or passivated face was among these. The search can miss a form's lowest cluster, and the slab, its mesh or a sheet's cell can be too small. A search of twice the effort from another seed, on 25 random pairs whose surface mostly stays intact, ended over 0.1 eV lower for 8 of 129 structures and as much higher for 1 (by at most 1.2 eV, or 11% of that one's binding against free atoms). It found 6 forms that the first hadn't, and missed 3. With a denser mesh (and a metal one layer thicker) or a wider sheet, the binding per atom of 12 clusters of four against free atoms moved by at most 0.09 eV (2%). Heaped less flat moved by at most 0.11 eV (10% of its mean size), but for one case whose new search missed the lowest heap, by 2.0 eV."], "members": [{"member": "2 atoms", "note": "A reacted structure lies 1.4 eV lower in r²SCAN+rVV10. Its own record lists doubts.", "r²SCAN+rVV10": 0.87, "HSE06+D3(BJ)": 0.94}, {"member": "3 atoms", "note": "Its own record lists doubts.", "r²SCAN+rVV10": 0.07, "PBEsol": 0.78, "rev-vdW-DF2": 0.38}, {"member": "4 atoms", "note": "Its own record lists doubts.", "r²SCAN+rVV10": -0.99, "PBEsol": -1.1, "rev-vdW-DF2": -0.94, "HSE06+D3(BJ)": -0.77}, {"member": "5 atoms", "note": "Its flat form's atoms differ in height by 1.0 Å, so that form isn't a level layer. Its own record lists doubts.", "r²SCAN+rVV10": -1.62, "PBEsol": -1.61, "rev-vdW-DF2": -1.69}, {"member": "6 atoms", "note": "Its flat form's atoms differ in height by 0.9 Å, so that form isn't a level layer. Its own record lists doubts.", "r²SCAN+rVV10": -2.24, "PBEsol": -1.54, "rev-vdW-DF2": -1.76, "HSE06+D3(BJ)": -2.05}], "agreement": {"margin": 0.05, "all methods": {"on_each_member's_sign": {"agree": 5, "disagree": 0}, "on_each_pair's_order": {"agree": 7, "disagree": 1}}, "PBEsol against r²SCAN+rVV10": {"on_each_member's_sign": {"agree": 4, "disagree": 0}, "on_each_pair's_order": {"agree": 5, "disagree": 1}, "mean_difference": 0.328, "mean_absolute_difference_as_percent_of_the_mean_size": 31.1, "mean_absolute_difference_in_changes_between_members_as_percent_of_their_mean_size": 41.7}, "rev-vdW-DF2 against r²SCAN+rVV10": {"on_each_member's_sign": {"agree": 4, "disagree": 0}, "on_each_pair's_order": {"agree": 6, "disagree": 0}, "mean_difference": 0.193, "mean_absolute_difference_as_percent_of_the_mean_size": 18.5, "mean_absolute_difference_in_changes_between_members_as_percent_of_their_mean_size": 25.3}, "HSE06+D3(BJ) against r²SCAN+rVV10": {"on_each_member's_sign": {"agree": 3, "disagree": 0}, "on_each_pair's_order": {"agree": 3, "disagree": 0}, "mean_difference": 0.16, "mean_absolute_difference_as_percent_of_the_mean_size": 11.7, "mean_absolute_difference_in_changes_between_members_as_percent_of_their_mean_size": 4.8}}}, {"quantity": "binding of the last atom, against a lone adatom, in eV", "methods_and_checks": ["Slab DFT in our DFT code, on the lowest flat and heaped clusters that a search with learned potentials and DFT found. Each semilocal method relaxed those, and any hybrid's or VASP's values are single points. A positive binding is a gain. One that breaks or much stretches a bond of the slab counts as reacted, and is used only where no other was found, or where most clusters react. A cluster is heaped if an atom sits on top of others, or stands over 1.2 Å above one and clearly further from the slab, so an upright one counts. Any other is called flat, and can be tilted, puckered or even three-dimensional. Either may be a saddle. This method missed our own marks against measurements. In r²SCAN+rVV10, dimers' binding on metals had a median error of 47% (0.09 eV; always guessing the measured median gives 34%), too strong in 6 of 14, with the right sign in 10 of 11 changes over 0.1 eV. Lone atoms' binding, nearly all on metals, had a median error of 26% (0.53 eV; always guessing the measured median gives 15%), too strong in 21 of 26, with the right sign in 48 of 62 changes over 0.1 eV. Whether the flat cluster of six is the lower gave the observed wetting in 50 of 59 pairs, and wrongly said 'wets' in 9 and 'does not wet' in 0, while guessing that metals alone are wetted gets 50. No nitride, silica or passivated face was among these. The search can miss a form's lowest cluster, and the slab, its mesh or a sheet's cell can be too small. A search of twice the effort from another seed, on 25 random pairs whose surface mostly stays intact, ended over 0.1 eV lower for 8 of 129 structures and as much higher for 1 (by at most 1.2 eV, or 11% of that one's binding against free atoms). It found 6 forms that the first hadn't, and missed 3. With a denser mesh (and a metal one layer thicker) or a wider sheet, the binding per atom of 12 clusters of four against free atoms moved by at most 0.09 eV (2%). Heaped less flat moved by at most 0.11 eV (10% of its mean size), but for one case whose new search missed the lowest heap, by 2.0 eV."], "members": [{"member": "2 atoms", "note": "A reacted structure lies 1.4 eV lower in r²SCAN+rVV10. Its own record lists doubts.", "r²SCAN+rVV10": 0.73, "PBEsol": 1.22, "rev-vdW-DF2": 1.11, "HSE06+D3(BJ)": 0.42}, {"member": "3 atoms", "note": "Its own record lists doubts.", "r²SCAN+rVV10": 1.7, "PBEsol": 2.15, "rev-vdW-DF2": 2.0}, {"member": "4 atoms", "note": "Its own record lists doubts.", "r²SCAN+rVV10": 2.31, "PBEsol": 2.11, "rev-vdW-DF2": 2.35}, {"member": "5 atoms", "note": "Its flat form's atoms differ in height by 1.0 Å, so that form isn't a level layer. Its own record lists doubts.", "r²SCAN+rVV10": 1.85, "PBEsol": 1.83, "rev-vdW-DF2": 1.97}, {"member": "6 atoms", "note": "Its flat form's atoms differ in height by 0.9 Å, so that form isn't a level layer. Its own record lists doubts.", "r²SCAN+rVV10": 2.28, "PBEsol": 2.16, "rev-vdW-DF2": 2.22}], "agreement": {"margin": 0.05, "all methods": {"on_each_member's_sign": {"agree": 5, "disagree": 0}, "on_each_pair's_order": {"agree": 6, "disagree": 1, "too_close_to_tell": 3}}, "PBEsol against r²SCAN+rVV10": {"on_each_member's_sign": {"agree": 5, "disagree": 0}, "on_each_pair's_order": {"agree": 6, "disagree": 1, "too_close_to_tell": 3}, "mean_difference": 0.12, "mean_absolute_difference_as_percent_of_the_mean_size": 14.4, "mean_absolute_difference_in_changes_between_members_as_percent_of_their_mean_size": 52.1}, "rev-vdW-DF2 against r²SCAN+rVV10": {"on_each_member's_sign": {"agree": 5, "disagree": 0}, "on_each_pair's_order": {"agree": 8, "disagree": 0, "too_close_to_tell": 2}, "mean_difference": 0.156, "mean_absolute_difference_as_percent_of_the_mean_size": 10.1, "mean_absolute_difference_in_changes_between_members_as_percent_of_their_mean_size": 30.5}}}, {"quantity": "energy per atom over the bulk metal, in eV", "methods_and_checks": ["Slab DFT in our DFT code, on the lowest flat and heaped clusters that a search with learned potentials and DFT found. Each semilocal method relaxed those, and any hybrid's or VASP's values are single points. A positive binding is a gain. One that breaks or much stretches a bond of the slab counts as reacted, and is used only where no other was found, or where most clusters react. A cluster is heaped if an atom sits on top of others, or stands over 1.2 Å above one and clearly further from the slab, so an upright one counts. Any other is called flat, and can be tilted, puckered or even three-dimensional. Either may be a saddle. This method missed our own marks against measurements. In r²SCAN+rVV10, dimers' binding on metals had a median error of 47% (0.09 eV; always guessing the measured median gives 34%), too strong in 6 of 14, with the right sign in 10 of 11 changes over 0.1 eV. Lone atoms' binding, nearly all on metals, had a median error of 26% (0.53 eV; always guessing the measured median gives 15%), too strong in 21 of 26, with the right sign in 48 of 62 changes over 0.1 eV. Whether the flat cluster of six is the lower gave the observed wetting in 50 of 59 pairs, and wrongly said 'wets' in 9 and 'does not wet' in 0, while guessing that metals alone are wetted gets 50. No nitride, silica or passivated face was among these. The search can miss a form's lowest cluster, and the slab, its mesh or a sheet's cell can be too small. A search of twice the effort from another seed, on 25 random pairs whose surface mostly stays intact, ended over 0.1 eV lower for 8 of 129 structures and as much higher for 1 (by at most 1.2 eV, or 11% of that one's binding against free atoms). It found 6 forms that the first hadn't, and missed 3. With a denser mesh (and a metal one layer thicker) or a wider sheet, the binding per atom of 12 clusters of four against free atoms moved by at most 0.09 eV (2%). Heaped less flat moved by at most 0.11 eV (10% of its mean size), but for one case whose new search missed the lowest heap, by 2.0 eV."], "members": [{"member": "2 atoms", "note": "A reacted structure lies 1.4 eV lower in r²SCAN+rVV10. Its own record lists doubts.", "r²SCAN+rVV10": 3.78, "PBEsol": 3.7, "rev-vdW-DF2": 3.73}, {"member": "3 atoms", "note": "Its own record lists doubts.", "r²SCAN+rVV10": 3.34, "PBEsol": 3.19, "rev-vdW-DF2": 3.25}, {"member": "4 atoms", "note": "Its own record lists doubts.", "r²SCAN+rVV10": 2.97, "PBEsol": 2.94, "rev-vdW-DF2": 2.92}, {"member": "5 atoms", "note": "Its flat form's atoms differ in height by 1.0 Å, so that form isn't a level layer. Its own record lists doubts.", "r²SCAN+rVV10": 2.83, "PBEsol": 2.85, "rev-vdW-DF2": 2.8}, {"member": "6 atoms", "note": "Its flat form's atoms differ in height by 0.9 Å, so that form isn't a level layer. Its own record lists doubts.", "r²SCAN+rVV10": 2.67, "PBEsol": 2.73, "rev-vdW-DF2": 2.68}], "agreement": {"margin": 0.04, "all methods": {"on_each_member's_sign": {"agree": 5, "disagree": 0}, "on_each_pair's_order": {"agree": 10, "disagree": 0}}, "PBEsol against r²SCAN+rVV10": {"on_each_member's_sign": {"agree": 5, "disagree": 0}, "on_each_pair's_order": {"agree": 10, "disagree": 0}, "mean_difference": -0.036, "mean_absolute_difference_as_percent_of_the_mean_size": 2.2, "mean_absolute_difference_in_changes_between_members_as_percent_of_their_mean_size": 19.0}, "rev-vdW-DF2 against r²SCAN+rVV10": {"on_each_member's_sign": {"agree": 5, "disagree": 0}, "on_each_pair's_order": {"agree": 10, "disagree": 0}, "mean_difference": -0.042, "mean_absolute_difference_as_percent_of_the_mean_size": 1.5, "mean_absolute_difference_in_changes_between_members_as_percent_of_their_mean_size": 8.1}}}]}